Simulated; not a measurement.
{"series": "Core-level shifts of the host's atoms around a guest on a site of N next to N on a site of B in bulk hexagonal BN", "what_changes": "the guest and the charge, and with them at times the shape or the kind of site", "about": "These values are gathered from the members' own records, and the series may have further members that aren't given here. A pair of members is compared in the methods that have both. The methods disagree on it if two put it in opposite orders, each by more than any stated margin, and it's otherwise too close to tell if one is within that margin. Signs are counted likewise. A percentage is null where the mean size is within the margin. Agreement between methods doesn't show that they're right.", "quantities": [{"quantity": "the B 1s shift of the defect's own B, or else of the one whose bonds it changes most, or if our count of bonds finds none, of the one within 5.5 Å that has the largest initial-state shift, against its own site in the perfect crystal (or, if it's on none, the mean of the sites), in eV", "methods_and_checks": ["Each is a ΔSCF shift in VASP, with a whole core hole, on r²SCAN's structure in a cell of 168 sites, and is positive for a higher binding energy. A small v is a vacancy. This method missed its lab check: r²SCAN's shifts of hosts' atoms were a mean 56% off those measured for the same bonds at surfaces, at interfaces and in films, mostly too large at charged defects and too small at neutral ones, and its shifts of guests were 89% off. That of Si–H in silicon had the wrong sign, and no metal's line was checked. In our test on one pair of gas molecules, the frozen core of this PAW file for B made the B 1s shift 7% larger than all-electron ΔSCF's in PySCF."], "members": [{"member": "N_B–O_N(+1)", "note": "The B is on or near a site of its own, 1.4 Å from the nearest part of the defect, and has 1 O at 1.38 Å and 2 N at 1.43 to 1.46 Å.", "r²SCAN": 1.65, "HSE06": 1.66, "PBEsol": 1.58}, {"member": "N_B–O_N(-1)", "note": "The B is on or near a site of its own, 1.4 Å from the nearest part of the defect, and has 1 O at 1.37 Å and 2 N at 1.45 Å.", "r²SCAN": -0.54, "HSE06": -0.45, "PBEsol": -0.63}], "agreement": {"margin": 0.1, "all methods": {"on_each_member's_sign": {"agree": 2, "disagree": 0}, "on_each_pair's_order": {"agree": 1, "disagree": 0}}, "HSE06 against r²SCAN": {"on_each_member's_sign": {"agree": 2, "disagree": 0}, "on_each_pair's_order": {"agree": 1, "disagree": 0}, "mean_difference": 0.05, "mean_absolute_difference_as_percent_of_the_mean_size": 4.6, "mean_absolute_difference_in_changes_between_members_as_percent_of_their_mean_size": 3.7}, "PBEsol against r²SCAN": {"on_each_member's_sign": {"agree": 2, "disagree": 0}, "on_each_pair's_order": {"agree": 1, "disagree": 0}, "mean_difference": -0.08, "mean_absolute_difference_as_percent_of_the_mean_size": 7.3, "mean_absolute_difference_in_changes_between_members_as_percent_of_their_mean_size": 0.9}}}]}